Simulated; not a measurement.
{"property": "nucleation of a metal on a surface: a small cluster, flat against heaped", "metal": "Cu", "atoms": 2, "substrate": "bare TaC(100)", "series": ["Cu clusters on bare TaC(100), by the number of atoms", "Clusters of 2 atoms on bare TaC(100), by the metal", "Clusters of 2 Cu atoms, by the substrate"], "slab": "The slab was cut from the bulk crystal, with 4 atomic layers. The lowest 2 are held at the bulk's places. Its cell has 104 atoms. ", "method": "Plane-wave PAW DFT, with a dipole correction, a 3×3 k-mesh and 0.15 eV of Gaussian smearing, from which the energies are extrapolated to none. r²SCAN+rVV10 (cutoff 450 eV) chose the structures. RPBE (420 eV) and PBEsol (420 eV) relaxed those again wherever they give a value, with no wider search. All are on r²SCAN+rVV10's lattice. In the DFT code each final energy had a search for lower electronic states with collinear spins, which doesn't try every magnetic order. There is no spin–orbit, zero-point or thermal term, and no vibrations were calculated. The free atom is in each method's lowest state, which needn't be the real atom's.", "search": "The learned potentials PET-MAD-S v1.6.0 and PET-OMat-S v1.0.0 (with D3) and a third one relaxed 350 random, grown and altered starts, and any that split or came within 4.3 Å of its periodic image was dropped. r²SCAN+rVV10 at 450 eV on a 2×2 k-mesh shifted off Γ began to relax 10 of their low structures, and went on with 3, of which 1 had the full settings. A potential also chose some of the relaxations' steps, but every structure here ends on DFT's own forces (at most 0.06 eV/Å, or 0.08 in the other relaxed methods).", "definitions": "A cluster is heaped if an atom sits on top of others, or stands over 1.2 Å above one and clearly further from the slab, so an upright one counts. Any other is called flat, and can be tilted, puckered or even three-dimensional. Either may be a saddle. One under which a bond of the slab has parted counts apart, as reacted. Reactions, alloying and defects weren't searched for. But for their difference, the energies are of the lower of flat and heaped, and a positive binding is a gain.", "known_errors": "This method missed our own marks against measurements. In r²SCAN+rVV10, dimers' binding on metals had a median error of 47% (0.09 eV; always guessing the measured median gives 34%), too strong in 6 of 14, with the right sign in 10 of 11 changes over 0.1 eV. Lone atoms' binding, nearly all on metals, had a median error of 26% (0.53 eV; always guessing the measured median gives 15%), too strong in 21 of 26, with the right sign in 48 of 62 changes over 0.1 eV. Whether the flat cluster of six is the lower gave the observed wetting in 50 of 59 pairs, and wrongly said 'wets' in 9 and 'does not wet' in 0, while guessing that metals alone are wetted gets 50. No nitride, silica or passivated face was among these. A search of twice the effort from another seed, on 25 random pairs of this sort, ended over 0.1 eV lower for 8 of 129 structures and as much higher for 1 (by at most 1.2 eV, or 11% of that one's binding against free atoms). It found 6 forms that the first hadn't, and missed 3. With a denser mesh (and a metal one layer thicker) or a wider sheet, the binding per atom of 12 clusters of four against free atoms moved by at most 0.09 eV (2%). Heaped less flat moved by at most 0.11 eV (10% of its mean size), but for one case whose new search missed the lowest heap, by 2.0 eV.", "energies_eV": {"binding per atom, against lone adatoms": {"r²SCAN+rVV10": 0.57, "RPBE": 0.43, "PBEsol": 0.53}, "binding of the last atom, against a lone adatom": {"r²SCAN+rVV10": 1.14, "RPBE": 0.87, "PBEsol": 1.07}, "energy per atom over the bulk metal": {"r²SCAN+rVV10": 1.02, "RPBE": 0.85, "PBEsol": 0.93}, "binding per atom, against free atoms": {"r²SCAN+rVV10": 3.12, "RPBE": 2.19, "PBEsol": 3.14}}, "agreement_on_the_sign": {"binding per atom, against lone adatoms": "all 3 methods agree"}, "forms_not_found": {"heaped": "Of the heaped structures that r²SCAN+rVV10 followed, 2 became flat."}, "structures_in_r²SCAN+rVV10": {"surface_cell_ang": [[11.35, 0.0], [0.0, 11.35]], "flat": {"shape": "a line", "raised_atoms": 0, "distances_between_neighbours_ang": [2.31], "each_atom's_nearest_in_the_slab_ang": ["C 1.90", "C 1.90"], "heights_over_the_clean_slab's_highest_atom_but_H_ang": [1.77, 1.77], "largest_move_of_a_slab_atom_but_H_ang": 0.11, "bader_charge_e": -0.1, "atoms'_Hirshfeld_moments_muB": [0.0, 0.0], "moment_of_the_cell_muB": 0.0, "work_function_eV": 3.94, "binding_within_the_cluster_lifted_off_and_frozen_eV": 2.19, "binding_of_that_frozen_cluster_to_the_slab_eV": 4.05, "distance_to_its_periodic_image_ang": 9.5, "atoms_from_its_middle_ang": ["Cu -0.64 -0.96 0.00", "Cu 0.64 0.96 0.00"], "nearest_slab_atoms_ang": ["C 0.91 1.36 -1.84", "C -0.91 -1.36 -1.84", "Ta 1.38 -0.92 -1.88", "Ta -1.38 0.92 -1.88", "Ta 0.44 3.52 -1.94", "Ta -0.44 -3.53 -1.94", "Ta 3.09 1.76 -1.93", "Ta -3.09 -1.76 -1.93"]}}, "lone_adatom": {"binding_against_the_free_atom_eV": {"r²SCAN+rVV10": 2.55, "RPBE": 1.76, "PBEsol": 2.61}, "in_r²SCAN+rVV10": {"each_atom's_nearest_in_the_slab_ang": ["C 1.92"], "heights_over_the_clean_slab's_highest_atom_but_H_ang": [1.79], "largest_move_of_a_slab_atom_but_H_ang": 0.07, "bader_charge_e": -0.1, "atoms'_Hirshfeld_moments_muB": [0.0], "moment_of_the_cell_muB": 0.0, "work_function_eV": 3.78}}, "free_atom's_unpaired_electrons": {"r²SCAN+rVV10": 1.0, "RPBE": 1.0, "PBEsol": 1.0}, "bulk_metal_cohesive_energy_eV": {"r²SCAN+rVV10": 4.14, "RPBE": 3.04, "PBEsol": 4.08}, "clean_slab_in_r²SCAN+rVV10": {"work_function_eV": 3.57}, "run_times": ["relaxations with a learned potential, and not DFT, 5 runs (105 to 106 atoms): 1 to 10 s each on one shared H100.", "search for a cluster's structures on the learned potential PET-MAD-S v1.6.0, 2 runs (105 to 106 atoms): 245 to 377 s each on 8 vCPUs (AMD EPYC).", "search for a cluster's structures on the learned potential PET-OMat-S v1.0.0, 2 runs (105 to 106 atoms): 159 to 170 s each on 8 vCPUs (AMD EPYC, Intel Xeon).", "r²SCAN+rVV10 points of a first look at a cluster, in the DFT code, 5 runs (105 to 106 atoms): 205 to 590 s each on 8 vCPUs (Intel Xeon).", "r²SCAN+rVV10 points of a first look at a cluster (first steps chosen on PET-MAD-S v1.6.0, corrected to them), in the DFT code, 5 runs (105 to 106 atoms): 205 to 436 s each on 8 vCPUs (Intel Xeon).", "r²SCAN+rVV10 points of a first look at a cluster (first steps chosen on PET-OMat-S v1.0.0, corrected to them), in the DFT code, 6 runs (105 to 106 atoms): 164 to 425 s each on 8 vCPUs (AMD EPYC, Intel Xeon).", "r²SCAN+rVV10 points that relax a cluster (first steps chosen on PET-OMat-S v1.0.0, corrected to them), in the DFT code, 2 runs (106 atoms): 987 to 1,210 s each on 8 vCPUs (Intel Xeon).", "r²SCAN+rVV10 points that relax a cluster, with the search for lower states (first steps chosen on PET-MAD-S v1.6.0, corrected to them), in the DFT code, 2 runs (105 to 106 atoms): 517 to 610 s each on 32 vCPUs (AMD EPYC).", "RPBE points that relax a cluster, with the search for lower states (first steps chosen on PET-MAD-S v1.6.0, corrected to them), in the DFT code, 2 runs (105 to 106 atoms): 352 to 614 s each on 32 vCPUs (AMD EPYC).", "PBEsol points that relax a cluster, with the search for lower states (first steps chosen on PET-MAD-S v1.6.0, corrected to them), in the DFT code, 2 runs (105 to 106 atoms): 406 to 847 s each on 32 vCPUs (AMD EPYC, Intel Xeon).", "r²SCAN+rVV10 single points of a cluster lifted off its slab, with the search for lower states, in the DFT code (2 atoms): 53 s on 8 vCPUs (Intel Xeon).", "r²SCAN+rVV10 relaxation of a clean slab (104 atoms): 1,177 s on 16 vCPUs (AMD EPYC).", "test of whether clusters break a slab's bonds, on the learned potential PET-MAD-S v1.6.0 (108 atoms): 80 s on 4 vCPUs (Intel Xeon).", "test of whether clusters break a slab's bonds, on the learned potential PET-OMat-S v1.0.0 (108 atoms): 58 s on 4 vCPUs (Intel Xeon).", "drawing of a cluster's random starts, 14 runs (105 to 110 atoms): 3 to 5 s each on 4 vCPUs (AMD EPYC).", "r²SCAN+rVV10 points that relax a cluster (first steps chosen on PET-MAD-S v1.6.0, corrected to them), in the DFT code, 2 runs (105 atoms): 410 to 853 s each on 8 vCPUs (Intel Xeon).", "r²SCAN+rVV10 points that relax a cluster, with the search for lower states (first steps chosen on PET-OMat-S v1.0.0, corrected to them), in the DFT code (105 atoms): 870 s on 32 vCPUs (Intel Xeon).", "RPBE relaxation of a clean slab, 2 runs (104 atoms): 43 to 928 s each on 16 vCPUs (AMD EPYC, Intel Xeon).", "PBEsol relaxation of a clean slab, 2 runs (104 atoms): 40 to 689 s each on 16 vCPUs (AMD EPYC, Intel Xeon).", "r²SCAN+rVV10 single point of a clean slab, with the search for lower states, in the DFT code (104 atoms): 771 s on 16 vCPUs (AMD EPYC).", "r²SCAN+rVV10 states of a free atom in the DFT code (1 atoms): 31 s on 8 vCPUs (AMD EPYC).", "r²SCAN+rVV10 relaxation of a bulk metal in the DFT code (1 atoms): 8 s on 8 vCPUs (AMD EPYC).", "RPBE single point of a clean slab, with the search for lower states, in the DFT code (104 atoms): 477 s on 16 vCPUs (AMD EPYC).", "RPBE states of a free atom in the DFT code (1 atoms): 11 s on 8 vCPUs (AMD EPYC).", "RPBE relaxation of a bulk metal in the DFT code (1 atoms): 6 s on 8 vCPUs (AMD EPYC).", "PBEsol single point of a clean slab, with the search for lower states, in the DFT code (104 atoms): 476 s on 16 vCPUs (AMD EPYC).", "PBEsol states of a free atom in the DFT code (1 atoms): 11 s on 8 vCPUs (AMD EPYC).", "PBEsol relaxation of a bulk metal in the DFT code (1 atoms): 7 s on 8 vCPUs (AMD EPYC)."]}